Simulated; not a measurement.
{"material": "I-42d ZnSnAs₂(100) on C2/m Al₂O₃(100)", "family": "junctions of semiconductors and insulators", "design": {"substrate": "Al2O3 C2/m", "film": "ZnSnAs2", "fit": 1}, "method": "One abrupt interface between two stoichiometric slabs in vacuum, at 0 K, with the film strained to the substrate. Indices are on the axes of each space group's standard setting. Each crystal was relaxed beforehand in r²SCAN+rVV10 in VASP. The learned potential PET-MAD ranked its faces and endings, and with D3 chose the arrangement, and but for magnetic metals and some other magnets set the film's thinning and inner displacements and each slab's far face, which DFT holds as they are. r²SCAN+rVV10 in our DFT code (PAW, 480 eV, dipole correction) relaxed up to 6 Å on each side of the interface, and the same atoms of each slab alone, for up to three pairs of endings. The values are those of the pair with the highest work of separation less the cost of its two cuts, which is the potential's less what the bare slabs gain in DFT. Band edges are those of the unstrained bulk crystals in HSE06, plus any spin–orbit shift from r²SCAN in VASP, lined up by the atoms' potentials in each slab's middle, and followed to the interface along any field there.", "check_against_measurements": {"summary": "The valence offsets were compared with published measurements on 103 pairs, whatever face was measured, and the conduction offsets on 40, many of them derived from measured gaps. They were 0.91 and 0.93 eV off (root mean square). Half of the valence offsets were within 0.38 eV, but 19 missed by over 1 eV, and the worst by 3.9 eV. Sorted afterwards, those with a face that is said to be made neutral by a partly filled plane, or with a warning of a field, did no better than predicting no change, and those with a gap of over 6 eV were about 1.2 eV off. The work and the dipole are unchecked. About a fifth of the library was added after this comparison: most of its magnets, ordered alloys and semimetals, every crystal of over 24 atoms, and those with Pr, Nd or a noble gas.", "properties": {"valence offset": {"bar": "missed, with a mean error in a change of 0.92 eV, against a bar of 0.35 and 1.76 for predicting no change", "least_change_taken_as_resolved": "0.95 eV"}, "conduction offset": {"bar": "missed, with a mean error in a change of 0.70 eV, against a bar of 0.35 and 1.42 for predicting no change", "least_change_taken_as_resolved": "0.95 eV"}}}, "warnings": ["Nothing tests how far the two crystals would react in time, or whether this interface could be grown. Other faces, endings or oxygen contents can give very different values."], "caution": "Some of these results are doubtful; see the notes after them.", "substrate": {"formula": "Al2O3", "space_group": "C2/m", "lattice_lengths_A": [11.754, 2.903, 5.61], "face": "(100)", "cells_in_the_ending": 1, "outer_planes_before_relaxing": "AlO₂, Al at 0.9 Å, O₂ at 2.0 Å", "on_the_relaxed_bare_face": "each element's outermost atom lies at a depth of 0.0 Å for O and 0.3 Å for Al", "hse06_gap_eV": 6.64, "r2scan_rvv10_gap_without_spin_orbit_coupling_eV": 5.57, "spin_orbit_coupling_included": false, "bare_ionisation_energy_eV": 7.94, "bare_electron_affinity_eV": 1.3}, "film": {"formula": "ZnSnAs2", "space_group": "I-42d", "lattice_lengths_A": [5.851, 5.851, 11.709], "face": "(100)", "cells_in_the_ending": 1, "outer_planes_before_relaxing": "ZnSn, As₄ at 1.5 Å, Zn₂Sn₂ at 2.9 Å (the cut goes through a plane of Zn₂Sn₂, and leaves it partly filled, with ZnSn)", "on_the_relaxed_bare_face": "each element's outermost atom lies at a depth of 0.0 Å for Sn, 1.3 Å for Zn and 1.4 Å for As", "note": "The lattice lengths are the unstrained crystal's, and the bare levels the strained film's.", "hse06_gap_eV": 0.64, "r2scan_rvv10_gap_without_spin_orbit_coupling_eV": 0.35, "spin_orbit_coupling_included": true, "bare_ionisation_energy_eV": 4.42, "bare_electron_affinity_eV": 3.77}, "fit": "1 cell of ZnSnAs₂(100) on 4 of Al₂O₃(100), with [010] along [010], in 65.1 Å² and 224 atoms; the film is strained by −0.8% and −4.2% in the plane and +2.6% along its normal", "values": {"valence_offset_eV": 3.93, "conduction_offset_eV": -2.06, "work_of_separation_J_per_m2": 0.34, "shortest_distance_across_A": 2.19, "interface_dipole_eV": 0.41, "alignment": "straddling (type I), with the lower conduction edge in ZnSnAs₂ and the higher valence edge in ZnSnAs₂"}, "standard_errors": {}, "definitions": {"valence_offset_eV": "The film's valence edge less the substrate's.", "conduction_offset_eV": "The film's conduction edge less the substrate's.", "work_of_separation_J_per_m2": "The energy to part the interface into two relaxed slabs, with the film still strained.", "shortest_distance_across_A": "The shortest distance between an atom of the substrate and one of the film.", "interface_dipole_eV": "How far joining raises the film's levels against the substrate's, from where a common vacuum level puts them."}, "search": ["the learned potential PET-MAD, with D3's dispersion, relaxed 32 placings of 2 pairs of endings, and has a work of separation of 0.40 J/m² for this one", "Al₂O₃ ends, before relaxing and in one cell of its face, in AlO₂, Al at 0.9 Å, O₂ at 2.0 Å", "ZnSnAs₂ ends, before relaxing and in one cell of its face, in ZnSn, As₄ at 1.5 Å, Zn₂Sn₂ at 2.9 Å (the cut goes through a plane of Zn₂Sn₂, and leaves it partly filled, with ZnSn)"], "other_endings": ["in the same DFT with ZnSnAs₂ ending in As₂, Zn₂Sn₂ at 1.6 Å, As₄ at 3.1 Å (the cut goes through a plane of As₄, and leaves it partly filled, with As₂), which ranks 0.06 J/m² behind: valence offset +2.66 eV, conduction offset −3.34 eV, dipole −0.30 eV and work of separation 0.21 J/m², with a bare ionisation energy of 4.98 eV for ZnSnAs₂ and As–Al nearest across (its joined cell's furthest atom, of Zn, moved 0.97 Å)"], "bonding": "shortest distance across 2.19 Å (Zn–O, the film's atom first); contacts within 1.17 times their covalent radii and 0.7 Å of both atoms' shortest: Zn–O 1.5 per nm² at 2.19 Å", "structure": {"cell_A": [[5.806, 0.0, 0.0], [0.0, 11.219, 0.0], [0.0, 0.0, 60.48]], "symbols": "O O Al Al O O Al Al O O O O Al Al O O Al Al O O O O Al Al O O Al Al O O O O Al Al O O Al Al O O O O Al Al O O Al Al O O O O Al Al O O Al Al O O O O Al Al O O Al Al O O O O Al Al O O Al Al O O O O Al Al O O Al Al O O O O Al Al O O Al Al O O O O Al Al O O Al Al O O O O Al Al O O Al Al O O O O Al Al O O Al Al O O O O Al Al O O Al Al O O O O Al Al O O Al Al O O O O Al Al O O Al Al O O Zn Sn As As As As Zn Zn Sn Sn As As As As Zn Zn Sn Sn As As As As Zn Zn Sn Sn As As As As Zn Zn Sn Sn As As As As Zn Zn Sn Sn As As As As Zn Zn Sn Sn As As As As Zn Zn Sn Sn As As As As Zn Sn", "substrate_atoms": 160, "positions_from_the_learned_potential_A": [[1.45, 1.14, 6.9], [1.45, 4.31, 6.93], [0.0, 5.53, 7.16], [1.45, 2.72, 7.74], [0.0, 2.7, 8.76], [0.0, 5.56, 8.98], [1.45, 5.52, 9.95], [0.0, 2.8, 10.64], [1.45, 3.97, 10.73], [1.45, 1.45, 10.83], [0.0, 2.64, 12.58], [2.9, 0.11, 12.71], [1.45, 1.28, 12.75], [0.0, 4.16, 13.52], [1.45, 4.11, 14.5], [1.45, 1.41, 14.61], [0.0, 1.36, 15.59], [1.45, 4.23, 16.36], [0.0, 5.41, 16.4], [2.9, 2.88, 16.53], [1.45, 4.06, 18.28], [1.45, 1.53, 18.41], [0.0, 2.71, 18.45], [1.45, 5.59, 19.22], [0.0, 5.54, 20.2], [0.0, 2.83, 20.31], [1.45, 2.78, 21.3], [0.0, 0.05, 22.06], [1.45, 1.23, 22.11], [1.45, 4.31, 22.23], [0.01, 5.48, 23.99], [2.9, 2.97, 24.12], [1.45, 4.15, 24.16], [0.02, 1.41, 24.87], [1.44, 1.36, 25.89], [1.44, 4.25, 26.06], [2.91, 4.26, 27.03], [1.5, 1.46, 27.75], [2.92, 2.67, 27.83], [2.92, 0.21, 27.9], [1.45, 6.75, 6.9], [1.45, 9.92, 6.93], [0.0, 11.14, 7.16], [1.45, 8.33, 7.74], [0.0, 8.31, 8.76], [0.0, 11.17, 8.98], [1.45, 11.13, 9.95], [0.0, 8.41, 10.64], [1.45, 9.57, 10.73], [1.45, 7.06, 10.83], [0.0, 8.25, 12.58], [2.9, 5.72, 12.71], [1.45, 6.89, 12.75], [0.0, 9.77, 13.52], [1.45, 9.72, 14.5], [1.45, 7.02, 14.61], [0.0, 6.97, 15.59], [1.45, 9.84, 16.36], [0.0, 11.02, 16.4], [2.9, 8.49, 16.53], [1.45, 9.67, 18.28], [1.45, 7.14, 18.41], [0.0, 8.32, 18.45], [1.45, 11.2, 19.22], [0.0, 11.15, 20.2], [0.0, 8.44, 20.31], [1.45, 8.39, 21.3], [0.0, 5.66, 22.06], [1.45, 6.84, 22.11], [1.45, 9.92, 22.23], [0.0, 11.09, 23.99], [2.9, 8.58, 24.13], [1.45, 9.76, 24.16], [0.02, 7.02, 24.88], [1.44, 6.97, 25.9], [1.45, 9.88, 26.06], [2.91, 9.86, 27.05], [1.49, 7.04, 27.78], [2.92, 8.27, 27.82], [2.94, 5.81, 27.9], [4.35, 1.14, 6.9], [4.35, 4.31, 6.93], [2.9, 5.53, 7.16], [4.36, 2.72, 7.74], [2.9, 2.7, 8.76], [2.9, 5.56, 8.98], [4.35, 5.52, 9.95], [2.9, 2.8, 10.64], [4.36, 3.97, 10.73], [4.36, 1.45, 10.83], [2.9, 2.64, 12.58], [5.81, 0.11, 12.71], [4.35, 1.28, 12.75], [2.9, 4.16, 13.52], [4.35, 4.11, 14.5], [4.35, 1.41, 14.61], [2.9, 1.36, 15.59], [4.35, 4.23, 16.36], [2.9, 5.41, 16.4], [5.81, 2.88, 16.53], [4.35, 4.06, 18.28], [4.35, 1.53, 18.41], [2.9, 2.71, 18.45], [4.35, 5.59, 19.22], [2.9, 5.54, 20.2], [2.9, 2.83, 20.31], [4.35, 2.78, 21.3], [2.9, 0.05, 22.06], [4.35, 1.23, 22.11], [4.35, 4.31, 22.23], [2.9, 5.49, 24.0], [0.0, 2.97, 24.11], [4.35, 4.14, 24.15], [2.89, 1.41, 24.89], [4.37, 1.36, 25.84], [4.36, 4.25, 26.04], [5.8, 4.19, 27.04], [4.32, 1.45, 27.63], [5.79, 2.6, 27.86], [5.77, 0.1, 28.03], [4.35, 6.75, 6.9], [4.35, 9.92, 6.93], [2.9, 11.14, 7.16], [4.36, 8.33, 7.74], [2.9, 8.31, 8.76], [2.9, 11.17, 8.98], [4.35, 11.13, 9.95], [2.9, 8.41, 10.64], [4.36, 9.57, 10.73], [4.36, 7.06, 10.83], [2.9, 8.25, 12.58], [5.81, 5.72, 12.71], [4.35, 6.89, 12.75], [2.9, 9.77, 13.52], [4.35, 9.72, 14.5], [4.35, 7.02, 14.61], [2.9, 6.97, 15.59], [4.35, 9.84, 16.36], [2.9, 11.02, 16.4], [5.81, 8.49, 16.53], [4.35, 9.67, 18.28], [4.35, 7.14, 18.41], [2.9, 8.32, 18.45], [4.35, 11.2, 19.22], [2.9, 11.15, 20.2], [2.9, 8.44, 20.31], [4.35, 8.39, 21.3], [2.9, 5.66, 22.06], [4.35, 6.84, 22.11], [4.35, 9.92, 22.23], [2.9, 11.1, 23.99], [0.01, 8.58, 24.12], [4.35, 9.75, 24.16], [2.89, 7.02, 24.91], [4.37, 6.97, 25.84], [4.36, 9.87, 26.05], [5.8, 9.78, 27.03], [4.33, 7.05, 27.64], [5.8, 8.22, 27.87], [5.78, 5.74, 27.99], [2.9, 2.64, 52.1], [2.13, 7.41, 53.58], [1.27, 4.32, 51.91], [4.52, 1.01, 51.98], [3.9, 7.45, 51.58], [2.01, 9.12, 51.61], [0.12, 8.34, 50.24], [3.05, 11.15, 50.35], [5.75, 2.6, 50.32], [2.85, 5.48, 50.16], [4.37, 9.68, 48.88], [1.24, 6.85, 48.68], [1.6, 1.22, 48.8], [4.36, 4.04, 48.62], [2.9, 2.64, 47.25], [5.8, 5.44, 47.25], [2.9, 8.24, 47.26], [5.81, 11.05, 47.26], [1.45, 4.04, 45.88], [4.21, 1.23, 45.75], [4.5, 6.85, 45.75], [1.45, 9.65, 45.62], [0.0, 8.25, 44.25], [2.9, 11.05, 44.25], [5.8, 2.63, 44.25], [2.9, 5.44, 44.25], [4.35, 9.65, 42.88], [1.31, 6.84, 42.75], [1.59, 1.24, 42.75], [4.35, 4.04, 42.62], [2.9, 2.64, 41.25], [5.8, 5.44, 41.25], [2.9, 8.24, 41.25], [5.81, 11.05, 41.25], [1.45, 4.04, 39.88], [4.21, 1.23, 39.75], [4.5, 6.85, 39.75], [1.45, 9.65, 39.62], [0.0, 8.25, 38.25], [2.9, 11.05, 38.25], [5.8, 2.63, 38.25], [2.9, 5.44, 38.25], [4.35, 9.65, 36.88], [1.31, 6.84, 36.75], [1.59, 1.24, 36.75], [4.35, 4.04, 36.62], [2.9, 2.64, 35.25], [5.8, 5.44, 35.25], [2.9, 8.24, 35.25], [5.81, 11.05, 35.25], [1.48, 4.08, 33.93], [4.21, 1.21, 33.76], [4.5, 6.84, 33.77], [1.44, 9.65, 33.61], [5.78, 8.21, 32.21], [2.98, 11.0, 32.21], [0.01, 2.69, 32.32], [2.87, 5.5, 32.22], [4.0, 9.25, 30.78], [1.55, 7.11, 30.69], [1.71, 1.41, 30.71], [4.14, 3.81, 30.68], [5.78, 5.44, 30.16], [5.76, 10.87, 30.29]], "relaxed_positions_A": [[1.45, 1.14, 6.9], [1.45, 4.31, 6.93], [0.0, 5.53, 7.16], [1.45, 2.72, 7.74], [0.0, 2.7, 8.76], [0.0, 5.56, 8.98], [1.45, 5.52, 9.95], [0.0, 2.8, 10.64], [1.45, 3.97, 10.73], [1.45, 1.45, 10.83], [0.0, 2.64, 12.58], [2.9, 0.11, 12.71], [1.45, 1.28, 12.75], [0.0, 4.16, 13.52], [1.45, 4.11, 14.5], [1.45, 1.41, 14.61], [0.0, 1.36, 15.59], [1.45, 4.23, 16.36], [0.0, 5.41, 16.4], [2.9, 2.88, 16.53], [1.45, 4.06, 18.28], [1.45, 1.53, 18.41], [0.0, 2.71, 18.45], [1.45, 5.59, 19.22], [0.0, 5.54, 20.2], [0.0, 2.83, 20.31], [1.45, 2.78, 21.3], [0.0, 0.05, 22.06], [1.45, 1.23, 22.11], [1.45, 4.31, 22.23], [0.01, 5.49, 23.99], [2.9, 2.97, 24.12], [1.45, 4.14, 24.17], [0.01, 1.41, 24.89], [1.44, 1.37, 25.9], [1.44, 4.25, 26.06], [2.91, 4.25, 27.05], [1.48, 1.45, 27.77], [2.91, 2.66, 27.83], [2.92, 0.2, 27.9], [1.45, 6.75, 6.9], [1.45, 9.92, 6.93], [0.0, 11.14, 7.16], [1.45, 8.33, 7.74], [0.0, 8.31, 8.76], [0.0, 11.17, 8.98], [1.45, 11.13, 9.95], [0.0, 8.41, 10.64], [1.45, 9.57, 10.73], [1.45, 7.06, 10.83], [0.0, 8.25, 12.58], [2.9, 5.72, 12.71], [1.45, 6.89, 12.75], [0.0, 9.77, 13.52], [1.45, 9.72, 14.5], [1.45, 7.02, 14.61], [0.0, 6.97, 15.59], [1.45, 9.84, 16.36], [0.0, 11.02, 16.4], [2.9, 8.49, 16.53], [1.45, 9.67, 18.28], [1.45, 7.14, 18.41], [0.0, 8.32, 18.45], [1.45, 11.2, 19.22], [0.0, 11.15, 20.2], [0.0, 8.44, 20.31], [1.45, 8.39, 21.3], [0.0, 5.66, 22.06], [1.45, 6.84, 22.11], [1.45, 9.92, 22.23], [0.0, 11.1, 23.99], [2.9, 8.58, 24.12], [1.45, 9.75, 24.17], [0.02, 7.02, 24.9], [1.45, 6.97, 25.91], [1.45, 9.87, 26.06], [2.91, 9.86, 27.05], [1.49, 7.04, 27.79], [2.92, 8.27, 27.82], [2.93, 5.8, 27.9], [4.35, 1.14, 6.9], [4.35, 4.31, 6.93], [2.9, 5.53, 7.16], [4.36, 2.72, 7.74], [2.9, 2.7, 8.76], [2.9, 5.56, 8.98], [4.35, 5.52, 9.95], [2.9, 2.8, 10.64], [4.36, 3.97, 10.73], [4.36, 1.45, 10.83], [2.9, 2.64, 12.58], [5.81, 0.11, 12.71], [4.35, 1.28, 12.75], [2.9, 4.16, 13.52], [4.35, 4.11, 14.5], [4.35, 1.41, 14.61], [2.9, 1.36, 15.59], [4.35, 4.23, 16.36], [2.9, 5.41, 16.4], [5.81, 2.88, 16.53], [4.35, 4.06, 18.28], [4.35, 1.53, 18.41], [2.9, 2.71, 18.45], [4.35, 5.59, 19.22], [2.9, 5.54, 20.2], [2.9, 2.83, 20.31], [4.35, 2.78, 21.3], [2.9, 0.05, 22.06], [4.35, 1.23, 22.11], [4.35, 4.31, 22.23], [2.9, 5.49, 23.99], [0.0, 2.97, 24.11], [4.35, 4.14, 24.17], [2.89, 1.41, 24.91], [4.36, 1.36, 25.85], [4.36, 4.25, 26.04], [5.8, 4.2, 27.05], [4.32, 1.44, 27.65], [5.79, 2.61, 27.86], [5.78, 0.12, 28.01], [4.35, 6.75, 6.9], [4.35, 9.92, 6.93], [2.9, 11.14, 7.16], [4.36, 8.33, 7.74], [2.9, 8.31, 8.76], [2.9, 11.17, 8.98], [4.35, 11.13, 9.95], [2.9, 8.41, 10.64], [4.36, 9.57, 10.73], [4.36, 7.06, 10.83], [2.9, 8.25, 12.58], [5.81, 5.72, 12.71], [4.35, 6.89, 12.75], [2.9, 9.77, 13.52], [4.35, 9.72, 14.5], [4.35, 7.02, 14.61], [2.9, 6.97, 15.59], [4.35, 9.84, 16.36], [2.9, 11.02, 16.4], [5.81, 8.49, 16.53], [4.35, 9.67, 18.28], [4.35, 7.14, 18.41], [2.9, 8.32, 18.45], [4.35, 11.2, 19.22], [2.9, 11.15, 20.2], [2.9, 8.44, 20.31], [4.35, 8.39, 21.3], [2.9, 5.66, 22.06], [4.35, 6.84, 22.11], [4.35, 9.92, 22.23], [2.9, 11.1, 23.99], [0.01, 8.58, 24.11], [4.36, 9.75, 24.17], [2.89, 7.02, 24.92], [4.37, 6.98, 25.85], [4.36, 9.87, 26.04], [5.8, 9.8, 27.04], [4.34, 7.05, 27.65], [5.8, 8.23, 27.87], [5.78, 5.75, 27.98], [2.9, 2.66, 52.14], [2.14, 7.42, 53.62], [1.27, 4.33, 51.95], [4.52, 1.02, 52.03], [3.9, 7.46, 51.63], [2.01, 9.13, 51.65], [0.12, 8.35, 50.28], [3.06, 11.16, 50.39], [5.75, 2.61, 50.36], [2.85, 5.5, 50.2], [4.38, 9.69, 48.93], [1.24, 6.86, 48.72], [1.61, 1.23, 48.84], [4.37, 4.05, 48.66], [2.91, 2.65, 47.3], [5.81, 5.45, 47.3], [2.91, 8.25, 47.3], [5.81, 11.06, 47.3], [1.45, 4.05, 45.93], [4.22, 1.24, 45.8], [4.5, 6.86, 45.79], [1.46, 9.66, 45.66], [0.0, 8.26, 44.29], [2.91, 11.06, 44.29], [5.81, 2.64, 44.3], [2.91, 5.45, 44.3], [4.36, 9.66, 42.92], [1.31, 6.85, 42.79], [1.6, 1.25, 42.79], [4.36, 4.05, 42.66], [2.91, 2.65, 41.29], [5.81, 5.45, 41.29], [2.91, 8.25, 41.29], [5.81, 11.06, 41.29], [1.45, 4.05, 39.92], [4.22, 1.24, 39.79], [4.5, 6.86, 39.79], [1.46, 9.66, 39.66], [0.0, 8.26, 38.29], [2.91, 11.06, 38.29], [5.81, 2.64, 38.29], [2.91, 5.45, 38.29], [4.36, 9.66, 36.92], [1.31, 6.85, 36.79], [1.6, 1.25, 36.79], [4.36, 4.05, 36.66], [2.91, 2.65, 35.29], [5.81, 5.45, 35.29], [2.91, 8.25, 35.29], [5.81, 11.06, 35.29], [1.49, 4.1, 33.95], [4.23, 1.23, 33.8], [4.49, 6.84, 33.8], [1.44, 9.66, 33.65], [5.75, 8.24, 32.27], [2.99, 11.01, 32.28], [0.01, 2.71, 32.37], [2.87, 5.51, 32.24], [3.95, 9.25, 30.77], [1.5, 7.12, 30.71], [1.7, 1.4, 30.74], [4.15, 3.81, 30.69], [5.76, 5.44, 30.15], [5.73, 10.87, 30.41]], "largest_force_eV_per_A": 0.063}, "notes_on_the_results": {"known_limit": "Our DFT code often warns that a k-mesh, which is shifted off Γ, lacks the crystal's symmetry. For 107 bulk crystals with that warning, the HSE06 gaps were within 0.1 eV of VASP's. Its effect on the slabs is untested. ", "warnings": ["ZnSnAs₂'s bare levels, and so the dipole, are those of its partly filled plane, and may be far from a real surface's. So may the line-up, where the crystals hardly bond.", "Alone, the slab of ZnSnAs₂ has rearranged, moving an atom of Sn by 1.5 Å. Its bare levels are that slab's, and the work is measured against it."]}, "run_times": ["structure search with the learned potential PET-MAD and D3 (224 atoms): 640 s on 16 vCPUs (AMD EPYC).", "r²SCAN+rVV10 potentials and edges of a bulk crystal in our DFT code, 2 runs (8 to 10 atoms): 5 to 6 s each on 16 vCPUs (AMD EPYC, Intel Xeon).", "HSE06 band edges of a bulk crystal in our DFT code, 2 runs (8 to 10 atoms): 9 to 27 s each on 16 vCPUs (AMD EPYC, Intel Xeon).", "r²SCAN+rVV10 relaxation of a slab in our DFT code, 5 runs (64 to 224 atoms): 120 to 1,100 s each on 16 vCPUs (AMD EPYC).", "r²SCAN+rVV10 single point of a slab in our DFT code, 5 runs (64 to 224 atoms): 44 to 358 s each on 16 vCPUs (AMD EPYC)."]}